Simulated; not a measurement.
{"formula": "Sr3ScIrO6", "space_group": "R-3c", "property": "lattice thermal conductivity", "of": {"temperature_K": 300}, "method": {"name": "the phonons' Boltzmann equation with three-phonon, four-phonon and isotope scattering, and wave-like tunnelling between branches, on forces from r²SCAN", "program": "The DFT code, phono3py 4.13 and FourPhonon 1.3, with our own scripts for the force constants", "known_error": "In our test of r²SCAN near 300 K on 44 crystals that are bonded in three dimensions, it lay typically 13% above single crystals' measured values and 50% above polycrystals', and one in ten was off by a factor of 2."}, "notes": ["The crystal is taken as perfectly ordered, and any mixing of its elements on one kind of site, as in a solid solution, would usually lower the conductivity, and greatly if their masses differ widely.", "The conductivity is a mean over directions, for the perfect lattice as it is at 0 K, whether or not that survives to this temperature.", "The force constants were fitted to the forces in 64 randomly displaced supercells, with Born charges found by perturbation theory with r²SCAN.", "The strongest bonds set the cubic forces' share, which says little of a loosely held atom.", "The carriers' medians are weighted by the heat that each mode carries, and that of the free path needn't be the product of the other two. These medians follow whichever modes still carry the heat, so more scattering can raise them.", "Branches are counted from the lowest at each wavevector.", "The phonons' mesh has 375 wavevectors, and a listed mode's share of the heat is that of all its equivalent wavevectors together. The modes nearest Γ also stand for the longer waves that the mesh misses, so their shares, and those of the lowest frequencies, depend on the mesh.", "Tunnelling between branches is in the conductivity, and is left out of the shares of the heat and of the medians.", "Wavevectors q are in the reciprocal axes of the conventional cell.", "The values leave out spin–orbit coupling.", "The remaining notes are on the crystal's structure and ground state.", "In our tests on compounds of Rh, Ir, Pd, Pt or Au with oxygen or a halogen, the gap in r²SCAN was typically 30 to 50% narrower than HSE06's, which may itself be too wide.", "With spin–orbit coupling a gap in r²SCAN is usually too narrow, so it needn't be nearer the real one than the gap without."], "values": {"conductivity_W_per_m_K": 6.3, "conductivity_by_axis_W_per_m_K": {"a": 4.9, "b": 4.9, "c": 9.0}, "isotopically_pure_conductivity_W_per_m_K": 6.3, "conductivity_in_100_nm_grains_W_per_m_K": 4.6, "conductivity_by_axis_within_one_100_nm_grain_W_per_m_K": {"a": 3.6, "b": 3.6, "c": 6.7}, "frequency_below_which_heat_is_carried_in_100_nm_grains_cm-1": {"50%": 88, "90%": 267}, "percent_of_heat_by_the_lowest_three_branches_in_100_nm_grains": 55, "lattice_thermal_diffusivity_mm2_per_s": 2.5, "isochoric_heat_capacity_MJ_per_m3_K": 2.48, "heat_carriers": {"median_free_path_nm": 25, "median_speed_km_per_s": 3.0, "median_lifetime_ps": 7.7, "percent_of_heat_capacity_that_carries_half_the_heat": 1.4}, "frequency_below_which_heat_is_carried_cm-1": {"50%": 77, "90%": 216}, "percent_of_heat_by_frequency_cm-1": {"0 to 50": 30, "50 to 100": 38, "100 to 150": 14, "150 to 200": 7, "200 to 250": 2, "250 to 300": 4, "over 300": 5}, "percent_of_heat_by_branch": {"1": 18, "2": 22, "3": 26, "4": 5, "5": 4, "6": 0, "7 to 66": 25}, "modes_that_carry_the_most_heat": [{"branch": 3, "at": "q = (1/5, 0, 0)", "equivalent_wavevectors": 6, "frequency_cm-1": 44, "speed_km_per_s": 5.4, "lifetime_ps": 22, "percent_of_heat": 4.8}, {"branch": 3, "at": "q = (0, 0, 1/5)", "equivalent_wavevectors": 2, "frequency_cm-1": 38, "speed_km_per_s": 6.2, "lifetime_ps": 60, "percent_of_heat": 4.2}, {"branch": 3, "at": "q = (0, 1/5, 1/5)", "equivalent_wavevectors": 6, "frequency_cm-1": 54, "speed_km_per_s": 5.3, "lifetime_ps": 16, "percent_of_heat": 2.5}, {"branch": 3, "at": "q = (1/5, 0, 1/5)", "equivalent_wavevectors": 6, "frequency_cm-1": 57, "speed_km_per_s": 5.4, "lifetime_ps": 14, "percent_of_heat": 2.5}, {"branch": 2, "at": "q = (1/5, 0, 1/5)", "equivalent_wavevectors": 6, "frequency_cm-1": 34, "speed_km_per_s": 3.4, "lifetime_ps": 33, "percent_of_heat": 2.3}, {"branch": 2, "at": "q = (1/5, 0, 0)", "equivalent_wavevectors": 6, "frequency_cm-1": 24, "speed_km_per_s": 3.1, "lifetime_ps": 32, "percent_of_heat": 2.2}, {"branch": 2, "at": "q = (0, 1/5, 1/5)", "equivalent_wavevectors": 6, "frequency_cm-1": 35, "speed_km_per_s": 3.5, "lifetime_ps": 30, "percent_of_heat": 2.1}, {"branch": 1, "at": "q = (1/5, 0, 0)", "equivalent_wavevectors": 6, "frequency_cm-1": 24, "speed_km_per_s": 3.0, "lifetime_ps": 31, "percent_of_heat": 2.1}], "heat_capacity_weighted_anharmonic_linewidth_percent_of_frequency": 1.5, "cubic_forces_at_classical_thermal_displacements_percent_of_harmonic": 15, "four_phonon_percent_of_heat_carrying_phonons_scattering": 5, "tunnelling_percent_of_conductivity": 7}, "structure": {"cell": {"a": 9.674, "c": 11.141}, "sites": [["Sr", "18e", 0.3692, 0, 0.25], ["Sc", "6a", 0, 0, 0.25], ["Ir", "6b", 0, 0, 0], ["O", "36f", 0.0198, 0.1731, 0.3799]], "relaxed_in": "r²SCAN", "starting_structure": "a guess, made by putting other elements into another crystal's structure, and relaxing or resizing it with learned potentials"}, "ground_state": {"method": "r²SCAN", "program": "dft", "energy_above_hull_meV_per_atom": 0, "magnetic_order": "none"}, "notes_on_the_results": {"notes": ["The conductivity would be 6% higher without four-phonon scattering, and unchanged in the relaxation-time approximation.", "Our own correction for the longest sound waves, which phono3py's mesh samples poorly, gives 11% of the conductivity.", "The grains' walls are taken to scatter every phonon. The conductivity in grains includes 0.41 W/(m K) of tunnelling, which was calculated again with the walls' scattering added to the modes' widths. The values by axis within one grain include tunnelling.", "Tunnelling isn't calculated again for the mean values without four-phonon scattering and with one isotope of each element, but is held at 0.42 W/(m K).", "By the fitted force constants, the lowest optical mode at Γ is 115 cm⁻¹, with 95% of its kinetic energy on Sr; and the lowest mode of the waves that double the cell, at q = (1/2, 0, 1/2), is 71 cm⁻¹, moving the atoms mostly perpendicular to c, with 45% of its kinetic energy on Sr, 32% on Ir and 16% on O. A mode can be low because its atoms are heavy, so these shares needn't show which atom is held most loosely.", "A separate calculation of its harmonic spectrum, by frozen waves, found no imaginary mode at its own wavevectors."]}, "run_times": {"this_property": ["Drawing of randomly displaced supercells: 3 s on 4 vCPUs (AMD EPYC).", "r²SCAN single point, 56 runs: from 11 s (110 atoms, 2 k-points) to 49 s (110 atoms, 2×2×2 k-mesh) on 16 vCPUs (AMD EPYC), summing to 17 min.", "r²SCAN single point, 12 runs (66 atoms, 4 k-points): 22 to 43 s each on 4 vCPUs, summing to 5.9 min.", "r²SCAN DFPT permittivity and Born charges with their ground state (22 atoms, 54 k-points, further k-points of its own for the field's response): 18 s on 16 vCPUs (AMD EPYC).", "phono3py and FourPhonon, phonon Boltzmann transport with three-phonon scattering and randomly sampled four-phonon processes, after a fit of force constants to given forces (22 atoms, 375 three-phonon q-points): 5.3 min on 16 vCPUs (AMD EPYC).", "Together these used 6.3 vCPU-hours."]}}